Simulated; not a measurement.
{"reaction": "SiBr4 + H → SiBr3 + HBr", "what": "Abstraction in the gas: H takes Br from Si.", "about": "One reaction of two uncharged molecules in the gas. The first is a precursor for atomic layer or chemical vapour deposition, a fragment of one or the product of its earlier exchanges, and the other a co-reactant, etchant, by-product or radical that it may meet. Such reactions run where doses overlap, and are only analogues of those on a surface. The reaction was listed by rule, so the same pair may react faster in another way, and its molecules may never have been made. Each is taken as a monomer, though some, such as BH3 and many of Al's, dimerise. Formulas show which atoms are joined, and no multiple bonds.", "method": {"program": "PySCF 2.15.1, in Gaussian basis sets with density fitting. Elements beyond Kr have scalar-relativistic core potentials, and lighter ones no relativity.", "search": "The learned potential OrbMol-v2 searched each molecule's shapes, conformers and spins. It sought the path from random guesses with the bonds half made, and by drawing the free molecules together, and followed each saddle down on both sides. Isomers of one complex are taken to interconvert freely.", "structures": "The lowest few forms of each molecule and the lowest path's saddles were relaxed in ωB97X-D3(BJ), in def2-TZVP with def2-SVP on C and H. So were that path's intermediates, and the reactants' complex and the deepest one where the potential binds them by over 34 kJ/mol, in one whole spin. That functional also gave the harmonic vibrations (by finite differences), the dipoles, the Mayer bond orders and the Hirshfeld charges, whose free atoms are spherical, spin-restricted Hartree–Fock ones.", "energies": "Single points on those structures in def2-TZVPD, with no counterpoise correction. ωB97M-V is the main method, and each molecule has the spin that is lowest in it. Open shells are unrestricted, and so is a singlet saddle, pair's complex or molecule with a partly filled d shell, where ωB97X-D3(BJ) finds that lower. Those states were tested for stability only in that functional, from which the others start. The d⁰ molecules of Cr, Ru and Os were tested too, unless a doubt says otherwise, but are taken as open shells only where all four functionals prefer that by 8 kJ/mol or more, since exact exchange favours it. Other singlet molecules are restricted and untested. r²SCAN has no exact exchange, and usually puts barriers too low. Spin–orbit coupling is left out, but for the levels of free O, OH and halogen atoms, which are from separate first-order PBE0 runs in our DFT code.", "CCSD(T)": "On restricted Hartree–Fock orbitals with a frozen core, in def2-TZVPP, plus MP2's change on going to def2-QZVPP. It isn't extrapolated to a complete basis. Transition metals' outer s and p shells, and the d shells of Ga to Br and In to I, are correlated in these valence bases with no counterpoise correction, which overbinds their saddles and complexes (by up to 26 kJ/mol, or 39%, in a few tests in MP2).", "thermal_terms": "Ideal gases at 1 bar, of rigid rotors with unscaled harmonic vibrations, each in one conformer. The entropy of modes under about 100 cm⁻¹ is damped by Grimme's formula. All the methods share these terms.", "rates": "Transition-state theory from the free reactants over each saddle, with Eckart's tunnelling. That is in series with their meeting, as hard spheres 5 Å across, and with the products' parting, by detailed balance with such a meeting (or for a single product, with its falling apart at kT/h). They're forward rates, in the limit of high pressure, with any complex in a steady state. An error of 10 kJ/mol changes one eightfold at 300 °C. The shared entropies' error can be tenfold too, and isn't in the spread."}, "known_errors": ["Against measurements on small molecules, ωB97M-V missed three of our five marks. Its reaction enthalpies are off by 7 kJ/mol on average (8%) in 27 cases with no transition metal, which passed, and by 20 (24%) in 14 with one, which missed. Its 16 rates of abstraction are off threefold on average, which passed. Its 12 other rates are off twentyfold, and their changes between like cases by 106%, which missed. The worst are its only two of transition metals: Ti(NMe2)4 with NH3 is ten million times too slow, for no known reason, and Fe(CO)4 with H2, which changes spin, 20,000 times too fast. Its 20 activation energies are off by 7 kJ/mol (42%), which missed. In that order CCSD(T), which lacks that Ti case, is off by 6%, 16%, elevenfold, eightfold and 21%. Four more cases have no calculated rate. Nearly all the rates are of silanes and germanes, and none is of Mo, W, Ru, Rh or Ir, nor of an exchange between centres, a silylation, an addition to an oxo or a transfer of O.", "In 47 random cases with a rate, most of them small, a separate search from other random starts gave one over ten times higher in 1 (2%), by 300,000 times, and over ten times lower in 2.", "DFT refines only the potential's lowest saddle for a stage, unless that fails. "], "molecules": {"SiBr4": {"spin": "singlet", "reacting_bonds": ["Si–Br 2.18 Å, order 1.26"], "charges_e": ["Si +0.25"], "dipole_D": 0.01, "symmetry_number": 12}, "H": {"spin": "doublet", "dipole_D": 0.0, "symmetry_number": 1}, "SiBr3": {"spin": "doublet", "dipole_D": 0.45, "symmetry_number": 3}, "HBr": {"spin": "singlet", "reacting_bonds": ["H–Br 1.42 Å, order 0.99"], "dipole_D": 0.95, "symmetry_number": 1}}, "reaction_enthalpy_at_298_K_kJ_mol": {"ωB97M-V": 9.6, "PW6B95-D3(BJ)": -1.1, "PBE0-D3(BJ)": 3.0, "r²SCAN-D4": -6.9, "CCSD(T)": 6.0, "range": "16.5 kJ/mol, of values near zero", "signs": "differ"}, "of_which_zero_point_kJ_mol": 12.0, "reaction_entropy_at_298_K_J_mol_K": 62.8, "ωB97M-V_reaction_free_energy_at_1_bar_kJ_mol": {"100 °C": -14.0, "200 °C": -20.3, "300 °C": -26.3, "400 °C": -32.2}, "paths": [{"whole_spin": "doublet", "tries": 216, "path": "The lowest found. A lower one may exist.", "stages": [{"saddle_between": "the reactants' complex and the products' complex, by descents in DFT", "imaginary_mode_cm-1": "492i", "enthalpy_over_the_free_reactants_at_298_K_kJ_mol": {"ωB97M-V": 48.7, "PW6B95-D3(BJ)": 31.0, "PBE0-D3(BJ)": 26.8, "r²SCAN-D4": 12.7, "CCSD(T)": 44.6, "range": "36.0 kJ/mol, 110% of their mean size", "signs": "agree"}, "of_which_zero_point_kJ_mol": 2.8, "entropy_at_298_K_J_mol_K": -75.2, "parting": ["Si–Br 2.40 Å, order 0.87"], "forming": ["H–Br 1.67 Å, order 0.48"], "charge_on_the_first_reactants_atoms_e": -0.04, "spin_on_them": 0.57, "structure_Å": "Br 0.00 0.00 0.00; Si -1.21 -1.82 -0.02; Br -3.33 -1.31 -0.15; Br -0.64 -3.08 -1.72; Br -0.82 -3.05 2.00; H -0.56 -3.90 3.41"}]}], "rates": {"°C": [100, 200, 300, 400], "log10_rate_constant_cm3_per_molecule_and_s": {"ωB97M-V": [-17.1, -15.6, -14.6, -13.8], "PW6B95-D3(BJ)": [-14.7, -13.6, -13.0, -12.5], "PBE0-D3(BJ)": [-14.1, -13.2, -12.6, -12.1], "r²SCAN-D4": [-12.1, -11.6, -11.3, -11.0], "CCSD(T)": [-16.6, -15.1, -14.2, -13.5], "range": [5.0, 4.0, 3.3, 2.8]}, "ωB97M-V_log10_chance_per_collision": [-8.5, -7.0, -6.0, -5.3], "ωB97M-V_limited_at_300_°C_by": "a saddle", "ωB97M-V_tunnelling_factor_at_the_highest_saddle": [1.2, 1.1, 1.1, 1.1]}, "run_times": ["search over shapes, conformers and spins, with the learned potential OrbMol-v2, 3 runs (2 to 5 atoms): 14 to 17 s each on 4 vCPUs (AMD EPYC).", "ωB97X-D3(BJ) relaxations and vibrations, and single points in four functionals, in PySCF, 2 runs (4 to 5 atoms): 282 to 312 s each on 8 vCPUs (AMD EPYC).", "ωB97X-D3(BJ) relaxations and vibrations, and single points in four functionals, in PySCF, 2 runs (1 to 2 atoms): 3 to 10 s each on 4 vCPUs (AMD EPYC).", "search for a reaction's path, with the learned potential OrbMol-v2, 2 runs (6 atoms): 103 to 241 s each on 16 vCPUs (AMD EPYC).", "ωB97X-D3(BJ) saddle search and vibrations, and single points in four functionals, in PySCF (6 atoms): 2,281 s on 8 vCPUs (AMD EPYC).", "CCSD(T) in a triple-zeta basis, and MP2 in that and a quadruple-zeta one, in PySCF (6 atoms): 1,979 s on 32 vCPUs (Intel Xeon).", "CCSD(T) in a triple-zeta basis, and MP2 in that and a quadruple-zeta one, in PySCF, 2 runs (4 to 5 atoms): 351 to 752 s each on 16 vCPUs (AMD EPYC).", "CCSD(T) in a triple-zeta basis, and MP2 in that and a quadruple-zeta one, in PySCF, 2 runs (1 to 2 atoms): 2 to 6 s each on 4 vCPUs (AMD EPYC)."]}